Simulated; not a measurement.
{"formula": "CuNiMn4Se8", "space_group": "F-43m", "property": "Bader charges", "method": {"name": "r²SCAN, with Bader's analysis of the density", "program": "our DFT code", "known_error": "In our tests on over 100 crystals, our DFT code's and VASP's mean charges of an element differed by 0.01 e in the median, and by about 0.3 e at most, in perchlorates, where our DFT code's match a calculation with all the electrons."}, "notes": ["A Bader charge is not an oxidation state: in a salt it's usually smaller, and in an alloy it also counts how the atoms share the space.", "Our own script averages the atoms' charges, and gives any maximum of the density on a bond between two like atoms of a non-metal or metalloid to those atoms.", "Electrons between the atoms, as in an electride, count as an atom's unless the density has a maximum there.", "The remaining notes are on the crystal's structure and ground state.", "Without a U, r²SCAN can turn an insulating sulfide or selenide with moments into a metal, as r²SCAN did GaV₄S₈ in our tests, though most such metals had no gap in HSE06 either.", "r²SCAN can give a metal moments that are too large, or that the real one lacks, and can choose the wrong order."], "values": {"mean_charges_e": {"Cu": 0.49, "Ni": 0.53, "Mn": 1.18, "Se": -0.71}, "mean_basin_volumes_Å3": {"Cu": 14.7, "Ni": 14.5, "Mn": 10.9, "Se": 26.3}}, "structure": {"cell": {"a": 10.426}, "sites": [["Cu", "4a", 0, 0, 0], ["Ni", "4c", 0.25, 0.25, 0.25], ["Mn", "16e", 0.6252, 0.6252, 0.6252], ["Se", "16e", 0.3796, 0.3796, 0.3796], ["Se", "16e", 0.8689, 0.8689, 0.8689]], "relaxed_in": "r²SCAN", "starting_structure": "a guess, made by putting other elements into another crystal's structure, and relaxing or resizing it with learned potentials"}, "ground_state": {"method": "r²SCAN", "program": "our DFT code", "energy_above_hull_meV_per_atom": 10, "magnetic_order": "ferrimagnetic"}, "run_times": {"this_property": ["Our DFT code, r²SCAN single point with Bader charges (14 atoms, 7×7×7 k-mesh, spin-polarised): 2.2 min on 4 vCPUs (AMD EPYC)."]}}